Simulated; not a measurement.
{"series": "Reactions of Ta(N(CH3)2)5 in the gas: abstraction at C–H", "what_changes": "the other molecule", "about": "These values are gathered from the members' own records, and the series may have further members that aren't given here. A pair of members is compared in the methods that have both. The methods disagree on it if two put it in opposite orders, each by more than any stated margin, and it's otherwise too close to tell if one is within that margin. Signs are counted likewise. A percentage is null where the mean size is within the margin. Agreement between methods doesn't show that they're right.", "quantities": [{"quantity": "the reaction's enthalpy at 298 K, in kJ/mol", "methods_and_checks": ["Single points in def2-TZVPD in PySCF, on ωB97X-D3(BJ) structures (or in a few cases ωB97X-V's) that the learned potential OrbMol-v2 proposed, with harmonic thermal terms. Each is one reaction of free molecules in the gas, which was listed by rule, and the pair may react faster in another way. Against measurements on small molecules, ωB97M-V missed three of our five marks. Its reaction enthalpies are off by 7 kJ/mol on average (8%) in 27 cases with no transition metal, which passed, and by 20 (24%) in 14 with one, which missed. Its 16 rates of abstraction are off threefold on average, which passed. Its 12 other rates are off twentyfold, and their changes between like cases by 106%, which missed. The worst are its only two of transition metals: Ti(NMe2)4 with NH3 is ten million times too slow, for no known reason, and Fe(CO)4 with H2, which changes spin, 20,000 times too fast. Its 20 activation energies are off by 7 kJ/mol (42%), which missed. In that order CCSD(T), which lacks that Ti case, is off by 6%, 16%, elevenfold, eightfold and 21%. Four more cases have no calculated rate. Nearly all the rates are of silanes and germanes, and none is of Mo, W, Ru, Rh or Ir, nor of an exchange between centres, a silylation, an addition to an oxo or a transfer of O."], "members": [{"member": "Ta(N(CH3)2)5 + CH3 → Ta(CH3NCH2)(N(CH3)2)4 + CH4", "ωB97M-V": -73.9, "PW6B95-D3(BJ)": -83.1, "PBE0-D3(BJ)": -76.7, "r²SCAN-D4": -75.4}, {"member": "Ta(N(CH3)2)5 + H → Ta(CH3NCH2)(N(CH3)2)4 + H2", "ωB97M-V": -66.3, "PW6B95-D3(BJ)": -74.9, "PBE0-D3(BJ)": -65.6, "r²SCAN-D4": -84.2}, {"member": "Ta(N(CH3)2)5 + OH → Ta(CH3NCH2)(N(CH3)2)4 + H2O", "ωB97M-V": -124.8, "PW6B95-D3(BJ)": -130.3, "PBE0-D3(BJ)": -128.5, "r²SCAN-D4": -133.9}], "agreement": {"margin": 4.0, "all methods": {"on_each_member's_sign": {"agree": 3, "disagree": 0}, "on_each_pair's_order": {"agree": 2, "disagree": 1}}, "PW6B95-D3(BJ) against ωB97M-V": {"on_each_member's_sign": {"agree": 3, "disagree": 0}, "on_each_pair's_order": {"agree": 3, "disagree": 0}, "mean_difference": -7.77, "mean_absolute_difference_as_percent_of_the_mean_size": 8.8, "mean_absolute_difference_in_changes_between_members_as_percent_of_their_mean_size": 6.3}, "PBE0-D3(BJ) against ωB97M-V": {"on_each_member's_sign": {"agree": 3, "disagree": 0}, "on_each_pair's_order": {"agree": 3, "disagree": 0}, "mean_difference": -1.93, "mean_absolute_difference_as_percent_of_the_mean_size": 2.7, "mean_absolute_difference_in_changes_between_members_as_percent_of_their_mean_size": 7.5}, "r²SCAN-D4 against ωB97M-V": {"on_each_member's_sign": {"agree": 3, "disagree": 0}, "on_each_pair's_order": {"agree": 2, "disagree": 1}, "mean_difference": -9.5, "mean_absolute_difference_as_percent_of_the_mean_size": 10.8, "mean_absolute_difference_in_changes_between_members_as_percent_of_their_mean_size": 28.0}}}, {"quantity": "the enthalpy of the fastest path's highest saddle over the free reactants at 298 K, in kJ/mol", "methods_and_checks": ["Single points in def2-TZVPD in PySCF, on ωB97X-D3(BJ) structures (or in a few cases ωB97X-V's) that the learned potential OrbMol-v2 proposed, with harmonic thermal terms. Each is one reaction of free molecules in the gas, which was listed by rule, and the pair may react faster in another way. Against measurements on small molecules, ωB97M-V missed three of our five marks. Its reaction enthalpies are off by 7 kJ/mol on average (8%) in 27 cases with no transition metal, which passed, and by 20 (24%) in 14 with one, which missed. Its 16 rates of abstraction are off threefold on average, which passed. Its 12 other rates are off twentyfold, and their changes between like cases by 106%, which missed. The worst are its only two of transition metals: Ti(NMe2)4 with NH3 is ten million times too slow, for no known reason, and Fe(CO)4 with H2, which changes spin, 20,000 times too fast. Its 20 activation energies are off by 7 kJ/mol (42%), which missed. In that order CCSD(T), which lacks that Ti case, is off by 6%, 16%, elevenfold, eightfold and 21%. Four more cases have no calculated rate. Nearly all the rates are of silanes and germanes, and none is of Mo, W, Ru, Rh or Ir, nor of an exchange between centres, a silylation, an addition to an oxo or a transfer of O."], "members": [{"member": "Ta(N(CH3)2)5 + CH3 → Ta(CH3NCH2)(N(CH3)2)4 + CH4", "ωB97M-V": 31.5, "PW6B95-D3(BJ)": 18.4, "PBE0-D3(BJ)": 14.1, "r²SCAN-D4": 11.8}, {"member": "Ta(N(CH3)2)5 + H → Ta(CH3NCH2)(N(CH3)2)4 + H2", "ωB97M-V": 9.8, "PW6B95-D3(BJ)": -1.4, "PBE0-D3(BJ)": -5.4, "r²SCAN-D4": -22.4}], "agreement": {"margin": 4.0, "all methods": {"on_each_member's_sign": {"agree": 1, "disagree": 1}, "on_each_pair's_order": {"agree": 1, "disagree": 0}}, "PW6B95-D3(BJ) against ωB97M-V": {"on_each_member's_sign": {"agree": 1, "disagree": 0, "too_close_to_tell": 1}, "on_each_pair's_order": {"agree": 1, "disagree": 0}, "mean_difference": -12.2, "mean_absolute_difference_as_percent_of_the_mean_size": 58.8, "mean_absolute_difference_in_changes_between_members_as_percent_of_their_mean_size": 8.8}, "PBE0-D3(BJ) against ωB97M-V": {"on_each_member's_sign": {"agree": 1, "disagree": 1}, "on_each_pair's_order": {"agree": 1, "disagree": 0}, "mean_difference": -16.3, "mean_absolute_difference_as_percent_of_the_mean_size": 78.9, "mean_absolute_difference_in_changes_between_members_as_percent_of_their_mean_size": 10.1}, "r²SCAN-D4 against ωB97M-V": {"on_each_member's_sign": {"agree": 1, "disagree": 1}, "on_each_pair's_order": {"agree": 1, "disagree": 0}, "mean_difference": -26.0, "mean_absolute_difference_as_percent_of_the_mean_size": 125.7, "mean_absolute_difference_in_changes_between_members_as_percent_of_their_mean_size": 57.6}}}]}